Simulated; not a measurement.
{"series": "Adsorption of N2 on β-Ga₂O₃(010)", "what_changes": "how the surface is ended", "about": "These values are gathered from the members' own records, and the series may have further members that aren't given here. A pair of members is compared in the methods that have both. The methods disagree on it if two put it in opposite orders, each by more than any stated margin, and it's otherwise too close to tell if one is within that margin. Signs are counted likewise. A percentage is null where the mean size is within the margin. Agreement between methods doesn't show that they're right.", "quantities": [{"quantity": "adsorption energy, in eV", "methods_and_checks": ["Plane-wave PAW DFT, with one adsorbate in a periodic slab's cell. A learned potential proposed the poses, r²SCAN+rVV10 relaxed the best, and the other functionals took its lowest structure, which they relaxed again on metals and left as it was elsewhere, so another form may be lower in them. Each value is for the lowest structure found in which the adsorbate stays whole, counted from the clean slab and the free adsorbate, and is negative for binding. A member that reacted in every start, or in effect in its lowest structure, is missing. Reactions weren't searched for and no barrier was calculated, so a member with no remark on a lower product may be only metastable too. Members can also differ in their cell, as each one's coverage shows, and unlike surfaces in their slab's thickness and in how fully they're ended."], "members": [{"member": "bare β-Ga₂O₃(010)", "note": "0.7 per nm²; N bonded to the surface's Ga at 2.29 Å; counted from a metastable form of the clean slab", "r²SCAN+rVV10": -0.4, "rev-vdW-DF2": -0.28, "RPBE-D3": -0.21, "HSE06-D3": -0.35, "ωB97M-V": -0.37}, {"member": "fluorinated β-Ga₂O₃(010), with 2.9 terminal F and 8.7 bridging F per nm²", "note": "0.7 per nm²; N bonded to the surface's Ga at 2.26 Å; counted from a metastable form of the clean slab; its class is unchecked against measurements", "r²SCAN+rVV10": -0.43, "rev-vdW-DF2": -0.3, "RPBE-D3": -0.18, "HSE06-D3": -0.34, "ωB97M-V": -0.37}, {"member": "hydroxylated β-Ga₂O₃(010), with 5.8 terminal OH and 5.8 bridging OH per nm²", "note": "0.7 per nm²; no bond to the surface; counted from a metastable form of the clean slab; its class is unchecked against measurements", "r²SCAN+rVV10": -0.2, "rev-vdW-DF2": -0.15, "RPBE-D3": -0.16, "HSE06-D3": -0.19, "ωB97M-V": -0.2}], "agreement": {"margin": 0.05, "all methods": {"on_each_member's_sign": {"agree": 3, "disagree": 0}, "on_each_pair's_order": {"agree": 0, "disagree": 0, "too_close_to_tell": 3}}, "rev-vdW-DF2 against r²SCAN+rVV10": {"on_each_member's_sign": {"agree": 3, "disagree": 0}, "on_each_pair's_order": {"agree": 2, "disagree": 0, "too_close_to_tell": 1}, "mean_difference": 0.1, "mean_absolute_difference_as_percent_of_the_mean_size": 29.1, "mean_absolute_difference_in_changes_between_members_as_percent_of_their_mean_size": 34.8}, "RPBE-D3 against r²SCAN+rVV10": {"on_each_member's_sign": {"agree": 3, "disagree": 0}, "on_each_pair's_order": {"agree": 0, "disagree": 0, "too_close_to_tell": 3}, "mean_difference": 0.16, "mean_absolute_difference_as_percent_of_the_mean_size": 46.6, "mean_absolute_difference_in_changes_between_members_as_percent_of_their_mean_size": 91.3}, "HSE06-D3 against r²SCAN+rVV10": {"on_each_member's_sign": {"agree": 3, "disagree": 0}, "on_each_pair's_order": {"agree": 2, "disagree": 0, "too_close_to_tell": 1}, "mean_difference": 0.05, "mean_absolute_difference_as_percent_of_the_mean_size": 14.6, "mean_absolute_difference_in_changes_between_members_as_percent_of_their_mean_size": 34.8}, "ωB97M-V against r²SCAN+rVV10": {"on_each_member's_sign": {"agree": 3, "disagree": 0}, "on_each_pair's_order": {"agree": 2, "disagree": 0, "too_close_to_tell": 1}, "mean_difference": 0.03, "mean_absolute_difference_as_percent_of_the_mean_size": 8.7, "mean_absolute_difference_in_changes_between_members_as_percent_of_their_mean_size": 26.1}}}]}